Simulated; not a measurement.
{"formula": "CuRhSiS4", "space_group": "Imma", "property": "lattice thermal conductivity", "of": {"temperature_K": 600}, "method": {"name": "the phonons' Boltzmann equation with three-phonon, four-phonon and isotope scattering, and wave-like tunnelling between branches, on forces from r²SCAN", "program": "The DFT code, phono3py 4.13 and FourPhonon 1.3, with our own scripts for the force constants", "known_error": "In our test of r²SCAN near 300 K on 44 crystals that are bonded in three dimensions, it lay typically 13% above single crystals' measured values and 50% above polycrystals', and one in ten was off by a factor of 2."}, "notes": ["The crystal is taken as perfectly ordered, and any mixing of its elements on one kind of site, as in a solid solution, would usually lower the conductivity, and greatly if their masses differ widely.", "The conductivity is a mean over directions, for the perfect lattice as it is at 0 K, whether or not that survives to this temperature.", "The force constants were fitted to the forces in 100 randomly displaced supercells, with Born charges found by perturbation theory with r²SCAN.", "The strongest bonds set the cubic forces' share, which says little of a loosely held atom.", "The carriers' medians are weighted by the heat that each mode carries, and that of the free path needn't be the product of the other two. These medians follow whichever modes still carry the heat, so more scattering can raise them.", "Branches are counted from the lowest at each wavevector.", "The phonons' mesh has 630 wavevectors, and a listed mode's share of the heat is that of all its equivalent wavevectors together. The modes nearest Γ also stand for the longer waves that the mesh misses, so their shares, and those of the lowest frequencies, depend on the mesh.", "Tunnelling between branches is in the conductivity, and is left out of the shares of the heat and of the medians.", "An element's sites are numbered in the order in which the structure lists them.", "Wavevectors q are in the reciprocal axes of the conventional cell.", "The remaining notes are on the crystal's structure and ground state.", "r²SCAN puts Cu's and Ag's filled d levels too high, so such a compound's gap is typically 0.6 to 1.1 eV too narrow, and can close."], "structure": {"cell": {"a": 6.84, "b": 6.992, "c": 9.653}, "sites": [["Cu", "4e", 0, 0.25, 0.6198], ["Rh", "4a", 0, 0, 0], ["Si", "4c", 0.25, 0.25, 0.25], ["S", "8h", 0, 0.0198, 0.2444], ["S", "8i", 0.2308, 0.25, 0.0146]], "relaxed_in": "r²SCAN", "starting_structure": "a guess, made by putting other elements into another crystal's structure, and relaxing or resizing it with learned potentials"}, "values": {"conductivity_W_per_m_K": 6.5, "conductivity_by_axis_W_per_m_K": {"a": 6.6, "b": 6.3, "c": 6.5}, "isotopically_pure_conductivity_W_per_m_K": 6.5, "conductivity_in_100_nm_grains_W_per_m_K": 3.9, "conductivity_by_axis_within_one_100_nm_grain_W_per_m_K": {"a": 4.2, "b": 3.8, "c": 3.8}, "frequency_below_which_heat_is_carried_in_100_nm_grains_cm-1": {"50%": 79, "90%": 211}, "percent_of_heat_by_the_lowest_three_branches_in_100_nm_grains": 72, "lattice_thermal_diffusivity_mm2_per_s": 2.7, "isochoric_heat_capacity_MJ_per_m3_K": 2.41, "heat_carriers": {"median_free_path_nm": 66, "median_speed_km_per_s": 3.5, "median_lifetime_ps": 17, "percent_of_heat_capacity_that_carries_half_the_heat": 0.54}, "frequency_below_which_heat_is_carried_cm-1": {"50%": 58, "90%": 174}, "percent_of_heat_by_frequency_cm-1": {"0 to 25": 6, "25 to 50": 30, "50 to 75": 29, "75 to 100": 16, "100 to 125": 2, "125 to 150": 2, "150 to 175": 5, "175 to 200": 3, "200 to 225": 1, "225 to 250": 1, "over 250": 5}, "percent_of_heat_by_branch": {"1": 30, "2": 35, "3": 18, "4": 0, "5": 0, "6": 0, "7 to 42": 16}, "modes_that_carry_the_most_heat": [{"branch": 2, "at": "q = (1/9, 0, 0)", "equivalent_wavevectors": 2, "frequency_cm-1": 22, "speed_km_per_s": 4.1, "lifetime_ps": 130, "percent_of_heat": 2.9}, {"branch": 2, "at": "q = (1/9, 1/7, 1/5)", "equivalent_wavevectors": 8, "frequency_cm-1": 43, "speed_km_per_s": 3.8, "lifetime_ps": 32, "percent_of_heat": 2.4}, {"branch": 3, "at": "q = (0, 0, 1/5)", "equivalent_wavevectors": 2, "frequency_cm-1": 43, "speed_km_per_s": 6.2, "lifetime_ps": 32, "percent_of_heat": 2.3}, {"branch": 2, "at": "q = (1/9, 1/7, 0)", "equivalent_wavevectors": 4, "frequency_cm-1": 36, "speed_km_per_s": 4.0, "lifetime_ps": 50, "percent_of_heat": 2.3}, {"branch": 3, "at": "q = (1/9, 0, 1/5)", "equivalent_wavevectors": 4, "frequency_cm-1": 58, "speed_km_per_s": 6.3, "lifetime_ps": 18, "percent_of_heat": 2.2}, {"branch": 1, "at": "q = (1/9, 1/7, 1/5)", "equivalent_wavevectors": 8, "frequency_cm-1": 37, "speed_km_per_s": 3.5, "lifetime_ps": 34, "percent_of_heat": 2.2}, {"branch": 2, "at": "q = (0, 0, 1/5)", "equivalent_wavevectors": 2, "frequency_cm-1": 28, "speed_km_per_s": 4.0, "lifetime_ps": 69, "percent_of_heat": 2.1}, {"branch": 1, "at": "q = (0, 1/7, 1/5)", "equivalent_wavevectors": 4, "frequency_cm-1": 33, "speed_km_per_s": 3.4, "lifetime_ps": 60, "percent_of_heat": 2.1}], "heat_capacity_weighted_anharmonic_linewidth_percent_of_frequency": 2.4, "cubic_forces_at_classical_thermal_displacements_percent_of_harmonic": 20, "four_phonon_percent_of_heat_carrying_phonons_scattering": 11, "tunnelling_percent_of_conductivity": 5}, "ground_state": {"method": "r²SCAN", "program": "dft", "energy_above_hull_meV_per_atom": 0, "magnetic_order": "none"}, "notes_on_the_results": {"notes": ["The conductivity would be 12% higher without four-phonon scattering, and unchanged in the relaxation-time approximation.", "Our own correction for the longest sound waves, which phono3py's mesh samples poorly, gives 15% of the conductivity.", "The grains' walls are taken to scatter every phonon. The conductivity in grains includes 0.35 W/(m K) of tunnelling, which was calculated again with the walls' scattering added to the modes' widths. The values by axis within one grain include tunnelling.", "Tunnelling isn't calculated again for the mean values without four-phonon scattering and with one isotope of each element, but is held at 0.35 W/(m K).", "By the fitted force constants, the lowest optical mode at Γ is 115 cm⁻¹, moving the atoms mostly along b, with 94% of its kinetic energy on Cu; and the lowest mode of the waves that double the cell, at q = (1/2, 0, 1/2), is 79 cm⁻¹, moving the atoms mostly along b, with 36% of its kinetic energy on Rh, 30% on S (17% on S2 and 13% on S1) and 28% on Cu. A mode can be low because its atoms are heavy, so these shares needn't show which atom is held most loosely.", "A separate calculation of its harmonic spectrum, by frozen waves, found no imaginary mode at its own wavevectors."]}, "run_times": {"this_property": ["Drawing of randomly displaced supercells: 3 s on 4 vCPUs (AMD EPYC).", "r²SCAN single point, 98 runs: from 10 s (42 atoms, 12 k-points) to 27 s (70 atoms, 12 k-points) on 16 vCPUs (AMD EPYC), summing to 28 min.", "r²SCAN single point, 6 runs (42 atoms, 9 k-points): 15 to 25 s each on 4 vCPUs (AMD EPYC), summing to 2.1 min.", "r²SCAN DFPT permittivity and Born charges with their ground state (14 atoms, 5×5×5 k-mesh, further k-points of its own for the field's response): 31 s on 16 vCPUs (AMD EPYC).", "phono3py and FourPhonon, phonon Boltzmann transport with three-phonon scattering and randomly sampled four-phonon processes, after a fit of force constants to given forces (14 atoms, 630 three-phonon q-points): 4.2 min on 16 vCPUs (Intel Xeon).", "Together these used 8.8 vCPU-hours."]}}